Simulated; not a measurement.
{"material": "P-6m2 WN(10-10) on Imma Zn₂SnO₄(010) [spinel (110)]", "family": "metals on semiconductors and insulators", "design": {"substrate": "Zn2SnO4", "film": "WN", "fit": 1}, "method": "One abrupt interface between two stoichiometric slabs in vacuum, at 0 K, with the film strained to the substrate. Indices are on the axes of each space group's standard setting. Each crystal was relaxed beforehand in r²SCAN+rVV10 in VASP. The learned potential PET-MAD ranked its faces and endings, and with D3 chose the arrangement, and but for magnetic metals and some other magnets set the film's thinning and inner displacements and each slab's far face, which DFT holds as they are. r²SCAN+rVV10 in our DFT code (PAW, 480 eV, dipole correction) relaxed up to 6 Å on each side of the interface, and the same atoms of each slab alone, for up to three pairs of endings. The values are those of the pair with the highest work of separation less the cost of its two cuts, which is the potential's less what the bare slabs gain in DFT. Band edges are those of the unstrained bulk crystals in HSE06, plus any spin–orbit shift from r²SCAN in VASP, lined up by the atoms' potentials in each slab's middle, and followed to the interface along any field there.", "check_against_measurements": {"summary": "The barriers were compared with published measurements on 249 pairs, whatever face was measured and with a pair's two barriers related by its measured gap, and were 0.45 eV off for electrons and 0.53 for holes (root mean square), with the largest misses on wide gaps. Their differences between two substrates under one metal beat predicting none, though for electrons only narrowly without the gaps of over 5 eV, but those between two metals on one substrate didn't: they were 0.44 eV off against 0.38, though 70% of those measured at 0.2 eV or more had the right sign. The works were compared with those of 62 pairs, mostly from liquid drops on ceramics or glass and then raised by 28% (the median by which the solid metals' calculated surface energies exceed their liquids' measured surface tensions), and were 0.76 J/m² too high on average, most of all on nitrides, SiC and diamond, and their differences were worse than predicting none (1.04 against 0.54 J/m²). The dipole is unchecked. Where two metals' barriers were calculated to differ by 0.65 eV or more, the measured difference was typically a third of that, so a ranking of metals is the calculation's, and may not hold in real contacts. The 25 electron barriers that were calculated at 0.6 eV or less, with 1.5 eV or more for holes, were 0.5 eV too low on average. About a fifth of the library was added after this comparison: most of its magnets, ordered alloys and semimetals, every crystal of over 24 atoms, and those with Pr, Nd or a noble gas. Eleven electron barriers with those metals, seven of them Cr's, were then 0.77 eV off, or 0.43 without Cr on BN, which was 2.2 eV too low. Three more were stopped unfinished.", "properties": {"electron barrier": {"bar": "missed, with an error in a change of substrate of 0.63 eV, against a bar of 0.40 and 1.31 for predicting no change", "least_change_taken_as_resolved": "0.65 eV"}, "hole barrier": {"bar": "missed, with an error in a change of substrate of 0.80 eV, against a bar of 0.40 and 1.71 for predicting no change", "least_change_taken_as_resolved": "0.8 eV"}}, "failed": {"a barrier's change between two metals on one substrate": "an error of 0.44 eV, against a bar of 0.40 and 0.38 for predicting no change", "work of separation": "an error in a change of 1.04 J/m², against a bar of 0.45 and 0.54 for predicting no change"}}, "known_limit": "Against measurements of liquid metals on crystals with a gap, this method's works of separation did worse than predicting no change. They are those of ideal, clean faces, and can be many times the measured ones, above all on diamond, SiC and nitrides. Our DFT code often warns that a k-mesh, which is shifted off Γ, lacks the crystal's symmetry. For 107 bulk crystals with that warning, the HSE06 gaps were within 0.1 eV of VASP's. Its effect on the slabs is untested.", "warnings": ["Zn₂SnO₄ is a small ordered cell, which stands for a crystal whose mixed atoms are usually disordered. Its gap and band edges may differ from a random one's by a few tenths of an eV.", "Nothing tests how far the two crystals would react in time, or whether this interface could be grown. Other faces, endings or oxygen contents can give very different values."], "caution": "Some of these results are doubtful; see the notes after them.", "substrate": {"formula": "Zn2SnO4", "space_group": "Imma", "lattice_lengths_A": [5.984, 6.236, 8.66], "face": "(010)", "cells_in_the_ending": 1, "outer_planes_before_relaxing": "Sn₂O₄, Zn₄O₄ at 1.7 Å", "on_the_relaxed_bare_face": "each element's outermost atom lies at a depth of 0.0 Å for O, 0.2 Å for Sn and 1.5 Å for Zn", "hse06_gap_eV": 2.82, "r2scan_rvv10_gap_without_spin_orbit_coupling_eV": 1.53, "spin_orbit_coupling_included": true, "bare_ionisation_energy_eV": 7.07, "bare_electron_affinity_eV": 4.26}, "film": {"formula": "WN", "space_group": "P-6m2", "lattice_lengths_A": [2.845, 2.845, 2.888], "face": "(10-10)", "cells_in_the_ending": 1, "outer_planes_before_relaxing": "N, W at 0.8 Å, N at 2.5 Å", "on_the_relaxed_bare_face": "each element's outermost atom lies at a depth of 0.0 Å for N and 0.7 Å for W", "note": "The lattice lengths are the unstrained crystal's, and the bare levels the strained film's.", "bare_work_function_eV": 5.19}, "fit": "6 cells of WN(10-10) on 1 of Zn₂SnO₄(010), with [0001] along [100], in 51.8 Å² and 172 atoms; the film is strained by +3.6% and +1.5% in the plane and −1.6% along its normal", "values": {"electron_barrier_eV": 0.1, "hole_barrier_eV": 2.72, "work_of_separation_J_per_m2": 2.09, "shortest_distance_across_A": 1.78, "interface_dipole_eV": 0.83}, "standard_errors": {"electron_barrier_eV": 0.2, "hole_barrier_eV": 0.2, "interface_dipole_eV": 0.2}, "definitions": {"electron_barrier_eV": "The substrate's conduction edge less the Fermi level.", "hole_barrier_eV": "The Fermi level less the substrate's valence edge.", "work_of_separation_J_per_m2": "The energy to part the interface into two relaxed slabs, with the film still strained.", "shortest_distance_across_A": "The shortest distance between an atom of the substrate and one of the film.", "interface_dipole_eV": "How far joining raises the film's levels against the substrate's, from where a common vacuum level puts them.", "standard_errors": "Rough allowances for tied endings, a field in a slab, charge in r²SCAN's bands or a semimetal's gap on the k-mesh. They aren't statistical, and leave out the method's own error."}, "search": ["the learned potential PET-MAD, with D3's dispersion, relaxed 32 placings of 2 pairs of endings, and has a work of separation of 1.65 J/m² for this one", "Zn₂SnO₄ ends, before relaxing and in one cell of its face, in Sn₂O₄, Zn₄O₄ at 1.7 Å", "WN ends, before relaxing and in one cell of its face, in N, W at 0.8 Å, N at 2.5 Å", "Zn₂SnO₄'s indices are on its ordered cell's axes, and its (010) is the (110) face of its parent spinel"], "other_endings": ["in the same DFT with Zn₂SnO₄ ending in Zn₄O₄, Sn₂O₄ at 1.6 Å, which ranks 0.68 J/m² behind: electron barrier 0.03 eV, hole barrier 2.79 eV, dipole +0.83 eV and work of separation 1.41 J/m², with a bare ionisation energy of 7.14 eV for Zn₂SnO₄ and N–Zn nearest across (its joined cell's furthest atom, of W, moved 0.55 Å; less sure, for charge in r²SCAN's own bands)"], "bonding": "shortest distance across 1.78 Å (W–O, the film's atom first); contacts within 1.17 times their covalent radii and 0.7 Å of both atoms' shortest: W–O 3.9 per nm² at 1.78–1.99 Å, N–Sn 3.9 per nm² at 2.28–2.31 Å, W–Sn 1.9 per nm² at 2.78 Å", "structure": {"cell_A": [[5.984, 0.0, 0.0], [0.0, 8.66, 0.0], [0.0, 0.0, 50.4]], "symbols": "Zn Zn Zn Zn O O O O O O Sn Sn O O Zn Zn Zn Zn O O O O O O Sn Sn O O Zn Zn Zn Zn O O O O O O Sn Sn O O Zn Zn Zn Zn O O O O O O Sn Sn O O Zn Zn Zn Zn O O O O O O Sn Sn O O Zn Zn Zn Zn O O O O O O Sn Sn O O Zn Zn Zn Zn O O O O O O Sn Sn O O Zn Zn Zn Zn O O O O O O Sn Sn O O W N W N W N W N W N W N W N W N W N W N W N W N W N W N W N W N W N W N W N W N W N W N W N W N W N W N W N W N W N W N", "substrate_atoms": 112, "positions_from_the_learned_potential_A": [[1.5, 6.5, 7.71], [4.49, 6.49, 7.71], [0.0, 3.57, 7.9], [2.99, 0.75, 7.9], [1.45, 8.42, 7.47], [1.54, 4.57, 7.47], [4.53, 8.42, 7.47], [4.45, 4.57, 7.47], [2.99, 6.36, 9.02], [0.0, 6.63, 9.02], [2.99, 4.29, 8.86], [0.0, 0.03, 8.86], [2.99, 2.26, 9.05], [5.98, 2.07, 9.05], [4.49, 2.16, 10.56], [1.5, 2.16, 10.56], [2.99, 7.51, 10.6], [0.0, 5.48, 10.6], [4.38, 4.27, 10.51], [4.59, 0.06, 10.51], [1.6, 4.27, 10.51], [1.39, 0.06, 10.51], [5.98, 2.04, 11.99], [2.99, 2.29, 11.99], [0.0, 0.0, 12.07], [2.99, 4.33, 12.07], [0.0, 6.62, 12.18], [2.99, 6.37, 12.18], [1.5, 6.49, 13.63], [4.49, 6.49, 13.63], [0.0, 3.11, 13.63], [2.99, 1.22, 13.63], [1.4, 8.65, 13.63], [1.59, 4.34, 13.63], [4.59, 8.65, 13.63], [4.39, 4.34, 13.63], [2.99, 6.37, 15.08], [5.98, 6.62, 15.08], [2.99, 4.33, 15.19], [5.98, 0.0, 15.19], [2.99, 2.29, 15.29], [5.98, 2.04, 15.29], [4.49, 2.16, 16.75], [1.5, 2.16, 16.75], [2.99, 7.44, 16.75], [0.0, 5.55, 16.75], [4.39, 4.32, 16.75], [4.59, 0.01, 16.75], [1.59, 4.32, 16.75], [1.4, 0.01, 16.75], [0.0, 2.04, 18.2], [2.99, 2.29, 18.2], [0.0, 0.0, 18.31], [2.99, 4.33, 18.31], [5.98, 6.62, 18.41], [2.99, 6.37, 18.41], [1.5, 6.49, 19.86], [4.49, 6.49, 19.86], [5.98, 3.11, 19.86], [2.99, 1.22, 19.86], [1.4, 8.65, 19.86], [1.59, 4.34, 19.86], [4.59, 8.65, 19.86], [4.39, 4.34, 19.86], [2.99, 6.37, 21.32], [5.98, 6.62, 21.32], [2.99, 4.33, 21.42], [0.0, 0.0, 21.42], [2.99, 2.29, 21.53], [0.0, 2.04, 21.53], [4.49, 2.16, 22.98], [1.5, 2.16, 22.98], [2.99, 7.44, 22.98], [0.0, 5.55, 22.98], [4.39, 4.32, 22.98], [4.59, 0.01, 22.98], [1.59, 4.32, 22.98], [1.4, 0.01, 22.98], [0.0, 2.04, 24.44], [2.99, 2.29, 24.44], [0.0, 0.0, 24.54], [2.99, 4.33, 24.54], [0.0, 6.62, 24.65], [2.99, 6.37, 24.65], [1.5, 6.49, 26.08], [4.49, 6.49, 26.08], [0.0, 3.14, 26.04], [2.99, 1.24, 26.1], [1.42, 8.65, 26.09], [1.61, 4.34, 26.13], [4.57, 8.65, 26.09], [4.38, 4.34, 26.13], [2.99, 6.39, 27.58], [5.98, 6.6, 27.56], [2.99, 4.37, 27.68], [5.98, 8.65, 27.6], [2.99, 2.32, 27.87], [5.98, 2.05, 27.66], [4.55, 2.21, 29.14], [1.43, 2.21, 29.14], [2.99, 7.54, 29.17], [5.98, 5.61, 29.26], [4.37, 4.4, 29.3], [4.6, 8.63, 29.14], [1.61, 4.4, 29.29], [1.38, 8.63, 29.13], [0.0, 1.96, 30.45], [2.99, 1.52, 30.77], [0.0, 8.63, 30.68], [2.99, 4.72, 30.82], [5.98, 6.65, 31.0], [2.99, 6.76, 31.05], [2.99, 6.92, 42.93], [4.5, 8.36, 42.27], [3.01, 8.36, 40.64], [4.49, 1.15, 39.8], [2.99, 6.92, 38.19], [4.49, 8.36, 37.39], [3.0, 8.33, 35.72], [4.58, 1.13, 35.07], [3.0, 6.95, 33.05], [4.61, 8.49, 32.52], [0.0, 6.92, 42.93], [1.51, 8.36, 42.27], [0.02, 8.36, 40.64], [1.5, 1.15, 39.8], [5.98, 6.92, 38.19], [1.49, 8.36, 37.39], [0.01, 8.36, 35.78], [1.43, 1.13, 35.07], [5.98, 6.83, 33.1], [1.37, 8.49, 32.52], [2.99, 1.15, 42.93], [4.5, 2.59, 42.27], [3.01, 2.59, 40.64], [4.49, 4.04, 39.8], [2.99, 1.15, 38.19], [4.49, 2.59, 37.39], [2.99, 2.59, 35.82], [4.43, 4.03, 35.06], [2.99, 1.33, 32.5], [4.57, 2.62, 32.74], [0.0, 1.15, 42.93], [1.51, 2.59, 42.27], [0.02, 2.59, 40.64], [1.5, 4.04, 39.8], [5.98, 1.15, 38.19], [1.49, 2.59, 37.39], [0.0, 2.58, 35.82], [1.56, 4.03, 35.06], [0.0, 1.17, 33.48], [1.42, 2.63, 32.74], [2.99, 4.03, 42.93], [4.5, 5.48, 42.27], [3.01, 5.48, 40.64], [4.49, 6.92, 39.8], [2.99, 4.03, 38.19], [4.49, 5.48, 37.39], [2.99, 5.51, 35.75], [4.48, 6.95, 34.89], [2.99, 3.96, 33.42], [4.52, 5.37, 32.72], [0.0, 4.03, 42.93], [1.51, 5.48, 42.27], [0.02, 5.48, 40.64], [1.5, 6.92, 39.8], [5.98, 4.03, 38.19], [1.49, 5.48, 37.39], [5.98, 5.48, 35.74], [1.55, 6.95, 34.89], [0.0, 4.01, 33.36], [1.46, 5.36, 32.72]], "relaxed_positions_A": [[1.5, 6.5, 7.71], [4.49, 6.49, 7.71], [0.0, 3.57, 7.9], [2.99, 0.75, 7.9], [1.45, 8.42, 7.47], [1.54, 4.57, 7.47], [4.53, 8.42, 7.47], [4.45, 4.57, 7.47], [2.99, 6.36, 9.02], [0.0, 6.63, 9.02], [2.99, 4.29, 8.86], [0.0, 0.03, 8.86], [2.99, 2.26, 9.05], [5.98, 2.07, 9.05], [4.49, 2.16, 10.56], [1.5, 2.16, 10.56], [2.99, 7.51, 10.6], [0.0, 5.48, 10.6], [4.38, 4.27, 10.51], [4.59, 0.06, 10.51], [1.6, 4.27, 10.51], [1.39, 0.06, 10.51], [5.98, 2.04, 11.99], [2.99, 2.29, 11.99], [0.0, 0.0, 12.07], [2.99, 4.33, 12.07], [0.0, 6.62, 12.18], [2.99, 6.37, 12.18], [1.5, 6.49, 13.63], [4.49, 6.49, 13.63], [0.0, 3.11, 13.63], [2.99, 1.22, 13.63], [1.4, 8.65, 13.63], [1.59, 4.34, 13.63], [4.59, 8.65, 13.63], [4.39, 4.34, 13.63], [2.99, 6.37, 15.08], [5.98, 6.62, 15.08], [2.99, 4.33, 15.19], [5.98, 0.0, 15.19], [2.99, 2.29, 15.29], [5.98, 2.04, 15.29], [4.49, 2.16, 16.75], [1.5, 2.16, 16.75], [2.99, 7.44, 16.75], [0.0, 5.55, 16.75], [4.39, 4.32, 16.75], [4.59, 0.01, 16.75], [1.59, 4.32, 16.75], [1.4, 0.01, 16.75], [0.0, 2.04, 18.2], [2.99, 2.29, 18.2], [0.0, 0.0, 18.31], [2.99, 4.33, 18.31], [5.98, 6.62, 18.41], [2.99, 6.37, 18.41], [1.5, 6.49, 19.86], [4.49, 6.49, 19.86], [5.98, 3.11, 19.86], [2.99, 1.22, 19.86], [1.4, 8.65, 19.86], [1.59, 4.34, 19.86], [4.59, 8.65, 19.86], [4.39, 4.34, 19.86], [2.99, 6.37, 21.32], [5.98, 6.62, 21.32], [2.99, 4.33, 21.42], [0.0, 0.0, 21.42], [2.99, 2.29, 21.53], [0.0, 2.04, 21.53], [4.49, 2.16, 22.98], [1.5, 2.16, 22.98], [2.99, 7.44, 22.98], [0.0, 5.55, 22.98], [4.39, 4.32, 22.98], [4.59, 0.01, 22.98], [1.59, 4.32, 22.98], [1.4, 0.01, 22.98], [0.0, 2.04, 24.44], [2.99, 2.29, 24.44], [0.0, 0.0, 24.54], [2.99, 4.33, 24.54], [0.0, 6.62, 24.65], [2.99, 6.37, 24.65], [1.5, 6.49, 26.09], [4.49, 6.49, 26.1], [-0.0, 3.13, 26.07], [2.99, 1.25, 26.13], [1.41, 8.67, 26.07], [1.61, 4.33, 26.12], [4.57, 8.67, 26.07], [4.37, 4.33, 26.12], [2.99, 6.35, 27.56], [5.99, 6.62, 27.49], [2.99, 4.32, 27.7], [5.98, 8.69, 27.6], [2.99, 2.29, 27.87], [5.98, 2.08, 27.72], [4.54, 2.18, 29.24], [1.44, 2.17, 29.25], [2.98, 7.59, 29.07], [5.99, 5.55, 29.15], [4.36, 4.36, 29.3], [4.59, 8.66, 29.09], [1.64, 4.35, 29.31], [1.38, 8.66, 29.11], [-0.01, 1.83, 30.58], [3.01, 1.61, 30.74], [-0.03, 8.49, 30.69], [3.01, 4.83, 30.86], [6.0, 6.56, 30.75], [3.01, 6.9, 30.97], [3.02, 6.96, 43.06], [4.52, 8.4, 42.4], [3.03, 8.4, 40.77], [4.52, 1.18, 39.93], [3.02, 6.96, 38.32], [4.51, 8.4, 37.52], [3.13, 8.47, 35.75], [4.7, 1.17, 35.16], [2.97, 7.56, 32.84], [4.77, 8.43, 32.67], [0.03, 6.96, 43.06], [1.53, 8.4, 42.4], [0.04, 8.4, 40.77], [1.52, 1.18, 39.93], [6.01, 6.96, 38.32], [1.52, 8.4, 37.52], [0.1, 8.36, 35.91], [1.46, 1.18, 35.16], [6.06, 6.91, 33.5], [1.28, 8.5, 32.55], [3.02, 1.18, 43.06], [4.52, 2.63, 42.4], [3.03, 2.63, 40.77], [4.52, 4.07, 39.93], [3.02, 1.18, 38.32], [4.51, 2.63, 37.52], [3.04, 2.66, 35.94], [4.26, 4.17, 35.2], [2.99, 1.5, 32.51], [4.56, 2.67, 32.89], [0.03, 1.18, 43.06], [1.53, 2.63, 42.4], [0.04, 2.63, 40.77], [1.52, 4.07, 39.93], [6.01, 1.18, 38.32], [1.52, 2.63, 37.52], [0.09, 2.59, 35.94], [1.61, 4.07, 35.2], [0.04, 1.24, 33.56], [1.44, 2.67, 32.89], [3.02, 4.07, 43.06], [4.52, 5.51, 42.4], [3.03, 5.51, 40.77], [4.52, 6.96, 39.93], [3.02, 4.07, 38.32], [4.51, 5.51, 37.52], [2.94, 5.63, 35.86], [4.7, 6.99, 35.15], [2.98, 4.1, 33.55], [4.61, 5.47, 32.91], [0.03, 4.07, 43.06], [1.53, 5.51, 42.4], [0.04, 5.51, 40.77], [1.52, 6.96, 39.93], [6.01, 4.07, 38.32], [1.52, 5.51, 37.52], [5.92, 5.43, 35.92], [2.09, 7.09, 34.63], [-0.02, 4.13, 33.46], [1.35, 5.39, 32.83]], "largest_force_eV_per_A": 0.056}, "notes_on_the_results": {"warnings": ["The Fermi level has reached r²SCAN's own conduction band, whose carriers hold it back, so the barriers are less sure. The edges are read just behind the relaxed atoms."]}, "run_times": ["structure search with the learned potential PET-MAD and D3 (172 atoms): 336 s on 16 vCPUs (Intel Xeon).", "r²SCAN+rVV10 potentials and edges of a bulk crystal in our DFT code (14 atoms): 10 s on 16 vCPUs (AMD EPYC).", "HSE06 band edges of a bulk crystal in our DFT code (14 atoms): 15 s on 16 vCPUs (AMD EPYC).", "r²SCAN+rVV10 relaxation of a slab in our DFT code, 6 runs (60 to 172 atoms): 40 to 1,326 s each on 16 vCPUs (AMD EPYC).", "r²SCAN+rVV10 single point of a slab in our DFT code, 2 runs (172 atoms): 349 to 369 s each on 60 vCPUs (Intel Xeon).", "r²SCAN+rVV10 single point of a slab in our DFT code, 3 runs (60 to 112 atoms): 41 to 191 s each on 16 vCPUs (AMD EPYC)."]}